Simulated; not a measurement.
{"formula": "Au3SbS3", "space_group": "P2_1/c", "property": "Bader charges", "method": {"name": "r²SCAN+rVV10, with Bader's analysis of the density", "program": "our DFT code", "known_error": "In our tests on over 100 crystals, our DFT code's and VASP's mean charges of an element differed by 0.01 e in the median, and by about 0.3 e at most, in perchlorates, where our DFT code's match a calculation with all the electrons."}, "notes": ["Sites are numbered by element in the order of the structure's list, and are given only where an element's atoms differ by 0.05 e or more.", "A Bader charge is not an oxidation state: in a salt it's usually smaller, and in an alloy it also counts how the atoms share the space.", "Our own script averages the atoms' charges, and gives any maximum of the density on a bond between two like atoms of a non-metal or metalloid to those atoms.", "The values leave out spin–orbit coupling.", "The remaining notes are on the crystal's structure and ground state.", "Without spin–orbit coupling, a narrow gap in r²SCAN+rVV10 of a compound of Sb, Te, Hg or Tl can be too wide as well as too narrow.", "With spin–orbit coupling a gap in r²SCAN+rVV10 is usually too narrow, so it needn't be nearer the real one than the gap without."], "caution": "The crystal's structure or ground state is in some doubt; see the notes after the results.", "values": {"mean_charges_e": {"Au": 0.16, "Sb": 1.2, "S": -0.56}, "charges_of_unlike_sites_e": {"Au1": 0.16, "Au2": 0.13, "Au3": 0.19}, "mean_basin_volumes_Å3": {"Au": 22.4, "Sb": 21.2, "S": 21.7}}, "structure": {"cell": {"a": 6.326, "b": 15.026, "c": 6.969, "beta": 112.1}, "sites": [["Au", "4e", -0.0153, 0.248, 0.3635], ["Au", "4e", 0.05, 0.5894, 0.9045], ["Au", "4e", 0.459, 0.2271, 0.8759], ["Sb", "4e", 0.2827, 0.0329, 0.1637], ["S", "4e", 0.0421, 0.6477, 0.3988], ["S", "4e", 0.3325, 0.08, 0.8256], ["S", "4e", 0.4419, 0.6239, 0.0617]], "relaxed_in": "r²SCAN+rVV10", "starting_structure": "a guess, made by putting other elements into another crystal's structure, and relaxing or resizing it with learned potentials"}, "ground_state": {"method": "r²SCAN+rVV10", "program": "our DFT code", "energy_above_hull_meV_per_atom": 40, "magnetic_order": "none"}, "notes_on_the_results": {"notes": ["The remaining notes are on the crystal's structure and ground state.", "The crystal's strongest bonds, judged by their lengths, formed layers before its relaxation, and now form a three-dimensional network.", "Another structure of this formula, one built by analogy with a form of Ag₃SbS₃, in space group R3c, lies 40 meV per atom below the crystal.", "The ground state's band edges weren't searched for again with spin–orbit coupling, so its gap with that may be too wide."]}, "run_times": {"this_property": ["Our DFT code, r²SCAN+rVV10 single point with Bader charges (28 atoms, 72 k-points): 41 s on 16 vCPUs (Intel Xeon)."]}}